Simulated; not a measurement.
{"series": "Al at the Σ9 (114)[1-10] symmetric tilt boundary of bcc metals", "what_changes": "the host", "about": "These values are gathered from the members' own records, and the series may have further members that aren't given here. A pair of members is compared in the methods that have both. The methods disagree on it if two put it in opposite orders, each by more than any stated margin, and it's otherwise too close to tell if one is within that margin. Signs are counted likewise. A percentage is null where the mean size is within the margin. Agreement between methods doesn't show that they're right.", "quantities": [{"quantity": "segregation energy, in eV: the guest's lowest form at the boundary less its lowest in the bulk, so negative where it's bound", "methods_and_checks": ["r²SCAN relaxations, from a learned potential's search, with the other methods as single points on those structures, scaled to their own lattices. They're at 0 K, with one guest in a small periodic cell. In our tests on 14 cases in metals, twice the area moved the lowest segregation energy by 0.04 eV on average (6% of the mean size, and at most 0.20 eV), and the change in the work of separation by 0.05 eV on average (5% of the mean size, and at most 0.39 eV). Harder searches on other potentials found a form over 0.05 eV lower, in the bulk or at the boundary, in none of 40 random cases, and on the faces in 1 of 40. This sort missed its lab check, of segregation energies in metals. Differences between guests' enthalpies in one metal were off by 0.43 eV, or 139% of their measured size. The median of three of our higher-energy boundaries stood for a polycrystal. Ours is the lowest site's energy at 0 K, while a measurement is made hot, and averages over many sites."], "members": [{"member": "Mo", "r²SCAN": -0.46, "PBEsol": -0.37, "RPBE": -0.36}, {"member": "W", "r²SCAN": -0.74, "PBEsol": -0.63, "RPBE": -0.61}], "agreement": {"margin": 0.05, "all methods": {"on_each_member's_sign": {"agree": 2, "disagree": 0}, "on_each_pair's_order": {"agree": 1, "disagree": 0}}, "PBEsol against r²SCAN": {"on_each_member's_sign": {"agree": 2, "disagree": 0}, "on_each_pair's_order": {"agree": 1, "disagree": 0}, "mean_difference": 0.1, "mean_absolute_difference_as_percent_of_the_mean_size": 16.7, "mean_absolute_difference_in_changes_between_members_as_percent_of_their_mean_size": 7.1}, "RPBE against r²SCAN": {"on_each_member's_sign": {"agree": 2, "disagree": 0}, "on_each_pair's_order": {"agree": 1, "disagree": 0}, "mean_difference": 0.115, "mean_absolute_difference_as_percent_of_the_mean_size": 19.2, "mean_absolute_difference_in_changes_between_members_as_percent_of_their_mean_size": 10.7}}}, {"quantity": "change in the ideal work of separation, in eV for each guest, when the boundary is parted into two free faces, with the guest in its lowest form on or just under either face", "methods_and_checks": ["r²SCAN relaxations, from a learned potential's search, with the other methods as single points on those structures, scaled to their own lattices. They're at 0 K, with one guest in a small periodic cell. In our tests on 14 cases in metals, twice the area moved the lowest segregation energy by 0.04 eV on average (6% of the mean size, and at most 0.20 eV), and the change in the work of separation by 0.05 eV on average (5% of the mean size, and at most 0.39 eV). Harder searches on other potentials found a form over 0.05 eV lower, in the bulk or at the boundary, in none of 40 random cases, and on the faces in 1 of 40. This sort passed its lab check, of the sign of a guest's effect on cohesion in metals. Most of those measurements are loose, and the size of the change is unchecked."], "members": [{"member": "Mo", "r²SCAN": -0.78, "PBEsol": -0.84, "RPBE": -0.73}, {"member": "W", "r²SCAN": -1.33, "PBEsol": -1.33, "RPBE": -1.24}], "agreement": {"margin": 0.05, "all methods": {"on_each_member's_sign": {"agree": 2, "disagree": 0}, "on_each_pair's_order": {"agree": 1, "disagree": 0}}, "PBEsol against r²SCAN": {"on_each_member's_sign": {"agree": 2, "disagree": 0}, "on_each_pair's_order": {"agree": 1, "disagree": 0}, "mean_difference": -0.03, "mean_absolute_difference_as_percent_of_the_mean_size": 2.8, "mean_absolute_difference_in_changes_between_members_as_percent_of_their_mean_size": 10.9}, "RPBE against r²SCAN": {"on_each_member's_sign": {"agree": 2, "disagree": 0}, "on_each_pair's_order": {"agree": 1, "disagree": 0}, "mean_difference": 0.07, "mean_absolute_difference_as_percent_of_the_mean_size": 6.6, "mean_absolute_difference_in_changes_between_members_as_percent_of_their_mean_size": 7.3}}}]}